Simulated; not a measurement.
{"formula": "BaYPd2P2", "space_group": "P-3m1", "property": "plasma frequency and Fermi velocity", "method": {"name": "r²SCAN", "program": "The DFT code and BoltzTraP2 26.3.1", "known_error": "In our tests on 28 metals, its plasma frequencies missed the measured ones by 13% in the median and were mostly too high, most of all in the magnets Fe and FeSn, at 1.7 and 2.6 times the measured."}, "notes": ["BoltzTraP2 interpolated the bands from 512 irreducible k-points. The sums over the Fermi surface are at 300 K, without spin–orbit coupling. The plasma frequency is Drude's, unscreened. All electrons are taken to have one mean free path λ, which isn't calculated. Correlations that make electrons heavier are left out."], "structure": {"cell": {"a": 4.185, "c": 8.496}, "sites": [["Ba", "1a", 0, 0, 0], ["Y", "1b", 0, 0, 0.5], ["Pd", "2d", "1/3", "2/3", 0.2791], ["P", "2d", "1/3", "2/3", 0.7164]], "relaxed_in": "r²SCAN", "starting_structure": "a guess, made by putting other elements into a known structure and scaling its cell"}, "values": {"plasma_frequency_eV": 3.73, "rms_fermi_velocity_1e5_m_per_s": 7.25, "resistivity_times_mean_free_path_1e-16_ohm_m2": 26.2, "lowest_plasma_frequency_eV": 0.54, "highest_plasma_frequency_eV": 4.55, "resistivity_times_mean_free_path_along_best_axis_1e-16_ohm_m2": 17.6, "resistivity_times_mean_free_path_along_worst_axis_1e-16_ohm_m2": null}, "ground_state": {"method": "r²SCAN", "program": "dft", "energy_above_hull_meV_per_atom": 0, "magnetic_order": "none"}, "notes_on_the_results": {"notes": ["The plasma frequency is 4.55 eV in the ab plane and 0.54 along c, with a root mean square of 3.73. On their own k-mesh, these sums have 0.22 states per eV and atom at the Fermi level.", "The resistivity times λ is 17.6 × 10⁻¹⁶ Ω m² in the ab plane and 1200 along c, with a harmonic mean of 26.2. A product of over 999 isn't given as a value, since it is only rough, and the k-mesh's noise can make it far too low."]}, "run_times": {"this_property": ["r²SCAN single point with band energies, 2 runs (6 atoms, 450 k-points): 15 s (bands at 84 k-points) and 23 s (bands at 198 k-points) on 4 vCPUs (AMD EPYC).", "r²SCAN single point with band energies, 3 runs (6 atoms, 450 k-points): from 7 s (bands at 320 k-points) to 11 s (bands at 512 k-points) on 16 vCPUs (AMD EPYC), summing to 27 s.", "BoltzTraP2, band interpolation and Boltzmann transport, 3 runs (6 atoms): from 6 s (5 bands, 198 irreducible k-points) to 8 s (4 bands, 84 irreducible k-points) on 4 vCPUs (AMD EPYC), summing to 21 s.", "Together these used 11 vCPU-minutes."]}}